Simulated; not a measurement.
{"material": "Fm-3m PaN(100) on Fdd2 Ag₂O₃(010)", "family": "metals on semiconductors and insulators", "design": {"substrate": "Ag2O3", "film": "PaN", "fit": 1}, "method": "One abrupt interface between two stoichiometric slabs in vacuum, at 0 K, with the film strained to the substrate. Indices are on the axes of each space group's standard setting. Each crystal was relaxed beforehand in r²SCAN+rVV10 in VASP. The learned potential PET-MAD ranked its faces and endings, and with D3 chose the arrangement, and but for magnetic metals and some other magnets set the film's thinning and inner displacements and each slab's far face, which DFT holds as they are. r²SCAN+rVV10 in our DFT code (PAW, 480 eV, dipole correction) relaxed up to 6 Å on each side of the interface, and the same atoms of each slab alone, for up to three pairs of endings. The values are those of the pair with the highest work of separation less the cost of its two cuts, which is the potential's less what the bare slabs gain in DFT. Band edges are those of the unstrained bulk crystals in HSE06, plus any spin–orbit shift from r²SCAN in VASP, lined up by the atoms' potentials in each slab's middle, and followed to the interface along any field there.", "check_against_measurements": {"summary": "The barriers were compared with published measurements on 249 pairs, whatever face was measured and with a pair's two barriers related by its measured gap, and were 0.45 eV off for electrons and 0.53 for holes (root mean square), with the largest misses on wide gaps. Their differences between two substrates under one metal beat predicting none, though for electrons only narrowly without the gaps of over 5 eV, but those between two metals on one substrate didn't: they were 0.44 eV off against 0.38, though 70% of those measured at 0.2 eV or more had the right sign. The works were compared with those of 62 pairs, mostly from liquid drops on ceramics or glass and then raised by 28% (the median by which the solid metals' calculated surface energies exceed their liquids' measured surface tensions), and were 0.76 J/m² too high on average, most of all on nitrides, SiC and diamond, and their differences were worse than predicting none (1.04 against 0.54 J/m²). The dipole is unchecked. Where two metals' barriers were calculated to differ by 0.65 eV or more, the measured difference was typically a third of that, so a ranking of metals is the calculation's, and may not hold in real contacts. The 25 electron barriers that were calculated at 0.6 eV or less, with 1.5 eV or more for holes, were 0.5 eV too low on average. About a fifth of the library was added after this comparison: most of its magnets, ordered alloys and semimetals, every crystal of over 24 atoms, and those with Pr, Nd or a noble gas. Eleven electron barriers with those metals, seven of them Cr's, were then 0.77 eV off, or 0.43 without Cr on BN, which was 2.2 eV too low. Three more were stopped unfinished.", "properties": {"electron barrier": {"bar": "missed, with an error in a change of substrate of 0.63 eV, against a bar of 0.40 and 1.31 for predicting no change", "least_change_taken_as_resolved": "0.65 eV"}, "hole barrier": {"bar": "missed, with an error in a change of substrate of 0.80 eV, against a bar of 0.40 and 1.71 for predicting no change", "least_change_taken_as_resolved": "0.8 eV"}}, "failed": {"a barrier's change between two metals on one substrate": "an error of 0.44 eV, against a bar of 0.40 and 0.38 for predicting no change", "work of separation": "an error in a change of 1.04 J/m², against a bar of 0.45 and 0.54 for predicting no change"}}, "known_limit": "Against measurements of liquid metals on crystals with a gap, this method's works of separation did worse than predicting no change. They are those of ideal, clean faces, and can be many times the measured ones, above all on diamond, SiC and nitrides. Our DFT code often warns that a k-mesh, which is shifted off Γ, lacks the crystal's symmetry. For 107 bulk crystals with that warning, the HSE06 gaps were within 0.1 eV of VASP's. Its effect on the slabs is untested.", "warnings": ["Nothing tests how far the two crystals would react in time, or whether this interface could be grown. Other faces, endings or oxygen contents can give very different values."], "caution": "Some of these results are doubtful; see the notes after them.", "substrate": {"formula": "Ag2O3", "space_group": "Fdd2", "lattice_lengths_A": [10.478, 12.9, 3.621], "face": "(010)", "cells_in_the_ending": 1, "outer_planes_before_relaxing": "O, Ag at 0.5 Å, O at 1.1 Å, Ag at 1.7 Å", "on_the_relaxed_bare_face": "each element's outermost atom lies at a depth of 0.0 Å for O and 0.5 Å for Ag", "hse06_gap_eV": 1.7, "r2scan_rvv10_gap_without_spin_orbit_coupling_eV": 0.71, "spin_orbit_coupling_included": true, "bare_ionisation_energy_eV": 7.63, "bare_electron_affinity_eV": 5.93}, "film": {"formula": "PaN", "space_group": "Fm-3m", "lattice_lengths_A": [4.935, 4.935, 4.935], "face": "(100)", "cells_in_the_ending": 1, "outer_planes_before_relaxing": "PaN, PaN at 2.5 Å", "on_the_relaxed_bare_face": "each element's outermost atom lies at a depth of 0.0 Å for N and 0.1 Å for Pa", "note": "The lattice lengths are the unstrained crystal's, and the bare levels the strained film's.", "bare_work_function_eV": 2.62}, "fit": "3 cells of PaN(100) on 2 of Ag₂O₃(010), with [011] along [001], in 37.9 Å² and 100 atoms; the film is strained by +3.8% and +0.1% in the plane and −1.5% along its normal", "values": {"electron_barrier_eV": 0.36, "hole_barrier_eV": 1.34, "work_of_separation_J_per_m2": 10.94, "shortest_distance_across_A": 1.97, "interface_dipole_eV": -3.67}, "standard_errors": {}, "definitions": {"electron_barrier_eV": "The substrate's conduction edge less the Fermi level.", "hole_barrier_eV": "The Fermi level less the substrate's valence edge.", "work_of_separation_J_per_m2": "The energy to part the interface into two relaxed slabs, with the film still strained.", "shortest_distance_across_A": "The shortest distance between an atom of the substrate and one of the film.", "interface_dipole_eV": "How far joining raises the film's levels against the substrate's, from where a common vacuum level puts them."}, "search": ["the learned potential PET-MAD, with D3's dispersion, relaxed 32 placings, and has a work of separation of 11.32 J/m² for this one", "Ag₂O₃ ends, before relaxing and in one cell of its face, in O, Ag at 0.5 Å, O at 1.1 Å, Ag at 1.7 Å", "PaN ends, before relaxing and in one cell of its face, in PaN, PaN at 2.5 Å"], "other_endings": [], "bonding": "shortest distance across 1.97 Å (Pa–O, the film's atom first); contacts within 1.17 times their covalent radii and 0.7 Å of both atoms' shortest: Pa–O 29.0 per nm² at 1.97–2.34 Å", "structure": {"cell_A": [[3.621, 0.0, 0.0], [0.0, 10.478, 0.0], [0.0, 0.0, 48.0]], "symbols": "O Ag O Ag O O Ag O Ag O O Ag O Ag O O Ag O Ag O O Ag O Ag O O Ag O Ag O O Ag O Ag O O Ag O Ag O O Ag O Ag O O Ag O Ag O O Ag O Ag O O Ag O Ag O O Ag O Ag O O Ag O Ag O Pa N Pa N Pa N Pa N Pa N Pa N Pa N Pa N Pa N Pa N Pa N Pa N Pa N Pa N Pa N", "substrate_atoms": 70, "positions_from_the_learned_potential_A": [[2.61, 2.63, 7.14], [1.23, 3.94, 7.61], [1.6, 0.02, 7.89], [2.8, 1.44, 8.71], [0.57, 2.78, 9.29], [3.2, 0.18, 10.3], [3.62, 3.99, 10.79], [2.36, 2.62, 11.41], [3.6, 1.22, 12.0], [3.21, 5.06, 12.45], [0.49, 2.44, 13.55], [2.72, 3.86, 14.01], [3.28, 0.0, 14.62], [0.91, 1.38, 15.22], [2.3, 2.8, 15.68], [1.4, 0.18, 16.78], [1.81, 4.0, 17.24], [0.56, 2.62, 17.84], [1.81, 1.24, 18.44], [1.4, 5.06, 18.9], [2.3, 2.44, 20.0], [0.91, 3.86, 20.46], [1.47, 0.0, 21.07], [2.72, 1.38, 21.67], [0.49, 2.8, 22.13], [3.21, 0.18, 23.23], [0.11, 3.94, 23.77], [2.4, 2.6, 24.43], [0.06, 1.2, 24.95], [3.35, 4.9, 25.55], [0.29, 1.95, 26.81], [1.87, 3.52, 26.56], [0.93, 9.43, 29.2], [2.15, 0.83, 27.7], [0.97, 2.29, 29.68], [0.8, 7.87, 7.14], [3.04, 9.18, 7.61], [3.41, 5.26, 7.89], [0.99, 6.67, 8.71], [2.38, 8.02, 9.29], [1.39, 5.41, 10.3], [1.81, 9.23, 10.79], [0.55, 7.86, 11.41], [1.79, 6.46, 12.0], [1.4, 10.3, 12.45], [2.3, 7.68, 13.55], [0.91, 9.09, 14.01], [1.47, 5.24, 14.62], [2.72, 6.62, 15.22], [0.49, 8.04, 15.68], [3.21, 5.42, 16.78], [0.0, 9.24, 17.24], [2.37, 7.86, 17.84], [0.0, 6.47, 18.44], [3.21, 10.3, 18.9], [0.49, 7.68, 20.0], [2.72, 9.09, 20.46], [3.28, 5.24, 21.07], [0.91, 6.62, 21.67], [2.3, 8.04, 22.13], [1.4, 5.42, 23.23], [1.79, 9.28, 23.74], [0.79, 7.81, 24.7], [2.82, 6.63, 24.15], [1.41, 10.28, 25.48], [2.58, 7.43, 27.65], [3.4, 9.06, 26.4], [2.76, 4.6, 28.83], [1.14, 6.16, 26.59], [0.93, 6.78, 30.09], [0.91, 0.27, 40.78], [2.64, 9.04, 40.86], [2.74, 9.01, 38.44], [0.92, 0.29, 38.52], [0.94, 0.29, 36.02], [2.76, 9.02, 36.02], [2.75, 9.02, 33.48], [0.93, 0.28, 33.7], [0.93, 0.56, 30.83], [2.75, 9.32, 31.42], [0.91, 7.26, 40.78], [2.64, 5.54, 40.86], [2.74, 5.51, 38.44], [0.92, 7.27, 38.52], [0.94, 7.27, 36.02], [2.76, 5.53, 36.02], [2.76, 5.49, 33.41], [0.92, 7.3, 33.74], [2.74, 8.05, 29.52], [2.76, 4.8, 31.53], [0.91, 3.77, 40.78], [2.64, 2.05, 40.86], [2.74, 2.02, 38.44], [0.92, 3.78, 38.52], [0.94, 3.78, 36.02], [2.76, 2.03, 36.02], [2.76, 2.09, 33.57], [0.93, 3.81, 33.84], [0.96, 4.48, 29.99], [2.75, 1.63, 31.61]], "relaxed_positions_A": [[2.61, 2.63, 7.14], [1.23, 3.94, 7.61], [1.6, 0.02, 7.89], [2.8, 1.44, 8.71], [0.57, 2.78, 9.29], [3.2, 0.18, 10.3], [3.62, 3.99, 10.79], [2.36, 2.62, 11.41], [3.6, 1.22, 12.0], [3.21, 5.06, 12.45], [0.49, 2.44, 13.55], [2.72, 3.86, 14.01], [3.28, 0.0, 14.62], [0.91, 1.38, 15.22], [2.3, 2.8, 15.68], [1.4, 0.18, 16.78], [1.81, 4.0, 17.24], [0.56, 2.62, 17.84], [1.81, 1.24, 18.44], [1.4, 5.06, 18.9], [2.3, 2.44, 20.0], [0.91, 3.86, 20.46], [1.47, 0.0, 21.07], [2.72, 1.38, 21.67], [0.49, 2.8, 22.13], [3.21, 0.18, 23.23], [0.14, 3.91, 23.78], [2.41, 2.58, 24.42], [0.02, 1.16, 24.95], [3.5, 4.72, 25.67], [0.21, 1.9, 26.84], [1.85, 3.44, 26.58], [0.93, 9.41, 29.28], [2.08, 0.72, 27.66], [0.97, 2.26, 29.72], [0.8, 7.87, 7.14], [3.04, 9.18, 7.61], [3.41, 5.26, 7.89], [0.99, 6.67, 8.71], [2.38, 8.02, 9.29], [1.39, 5.41, 10.3], [1.81, 9.23, 10.79], [0.55, 7.86, 11.41], [1.79, 6.46, 12.0], [1.4, 10.3, 12.45], [2.3, 7.68, 13.55], [0.91, 9.09, 14.01], [1.47, 5.24, 14.62], [2.72, 6.62, 15.22], [0.49, 8.04, 15.68], [3.21, 5.42, 16.78], [0.0, 9.24, 17.24], [2.37, 7.86, 17.84], [0.0, 6.47, 18.44], [3.21, 10.3, 18.9], [0.49, 7.68, 20.0], [2.72, 9.09, 20.46], [3.28, 5.24, 21.07], [0.91, 6.62, 21.67], [2.3, 8.04, 22.13], [1.4, 5.42, 23.23], [1.81, 9.26, 23.74], [0.92, 7.71, 24.67], [2.86, 6.57, 24.2], [1.37, 10.23, 25.49], [2.48, 7.48, 27.66], [3.53, 8.93, 26.44], [2.73, 4.61, 28.96], [1.2, 6.12, 26.55], [0.9, 6.72, 30.03], [0.89, 0.34, 40.81], [2.62, 9.1, 40.89], [2.72, 9.07, 38.47], [0.9, 0.35, 38.56], [0.92, 0.35, 36.05], [2.73, 9.08, 36.05], [2.74, 9.05, 33.55], [0.93, 0.32, 33.53], [0.93, 0.51, 30.9], [2.74, 9.31, 31.37], [0.89, 7.33, 40.81], [2.62, 5.61, 40.89], [2.72, 5.58, 38.47], [0.9, 7.34, 38.56], [0.92, 7.34, 36.05], [2.73, 5.59, 36.05], [2.74, 5.57, 33.5], [0.93, 7.33, 33.66], [2.72, 7.98, 29.55], [2.73, 4.75, 31.58], [0.89, 3.83, 40.81], [2.62, 2.12, 40.89], [2.72, 2.09, 38.47], [0.9, 3.85, 38.56], [0.92, 3.85, 36.05], [2.73, 2.1, 36.05], [2.74, 2.14, 33.61], [0.93, 3.83, 33.81], [0.92, 4.41, 30.07], [2.75, 1.58, 31.63]], "largest_force_eV_per_A": 0.078}, "notes_on_the_results": {"warnings": ["The slab of Ag₂O₃ carries a field, by which its levels are put 0.18 eV lower at the interface than in its middle. The values are less sure for that.", "The joined cell has rearranged, moving an atom of O in Ag₂O₃ by 4.5 Å and an atom of Pa in PaN by 2.5 Å, and another search could end elsewhere.", "The crystals have begun to react or mix, and the values include that. These atoms have lost at least half of their shortest bonds to their own crystal, and are bonded to the other: 4 O of Ag₂O₃ (from Ag to Pa) and 2 Pa of PaN (from N to O)."]}, "run_times": ["structure search with the learned potential PET-MAD and D3 (100 atoms): 185 s on 16 vCPUs (Intel Xeon).", "r²SCAN+rVV10 potentials and edges of a bulk crystal in our DFT code (10 atoms): 10 s on 16 vCPUs (Intel Xeon).", "HSE06 band edges of a bulk crystal in our DFT code (10 atoms): 29 s on 16 vCPUs (Intel Xeon).", "r²SCAN+rVV10 relaxation of a slab in our DFT code, 2 runs (30 to 100 atoms): 292 to 1,569 s each on 16 vCPUs (AMD EPYC).", "r²SCAN+rVV10 single point of a slab in our DFT code, 2 runs (30 to 100 atoms): 119 to 1,435 s each on 16 vCPUs (AMD EPYC).", "r²SCAN+rVV10 relaxation of a slab in our DFT code (70 atoms): 103 s on 16 vCPUs (AMD EPYC).", "r²SCAN+rVV10 single point of a slab in our DFT code (70 atoms): 79 s on 16 vCPUs (AMD EPYC)."]}